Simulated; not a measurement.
{"formula": "Na2PbP4O12", "space_group": "P4/nbm", "property": "Bader charges", "method": {"name": "r²SCAN, with Bader's analysis of the density", "program": "our DFT code", "known_error": "In our tests on over 100 crystals, our DFT code's and VASP's mean charges of an element differed by 0.01 e in the median, and by about 0.3 e at most, in perchlorates, where our DFT code's match a calculation with all the electrons."}, "notes": ["Sites are numbered by element in the order of the structure's list, and are given only where an element's atoms differ by 0.05 e or more.", "A Bader charge is not an oxidation state: in a salt it's usually smaller, and in an alloy it also counts how the atoms share the space.", "Our own script averages the atoms' charges, and gives any maximum of the density on a bond between two like atoms of a non-metal or metalloid to those atoms.", "The values leave out spin–orbit coupling.", "The remaining notes are on the crystal's structure and ground state.", "The gap in r²SCAN is typically 20 to 30% too narrow, by our tests.", "With spin–orbit coupling a gap in r²SCAN is usually too narrow, so it needn't be nearer the real one than the gap without."], "values": {"mean_charges_e": {"Na": 0.91, "Pb": 1.6, "P": 3.85, "O": -1.57}, "charges_of_unlike_sites_e": {"O1": -1.61, "O2": -1.55}, "mean_basin_volumes_Å3": {"Na": 8.6, "Pb": 20.4, "P": 2.9, "O": 16.1}}, "structure": {"origin_choice": 2, "cell": {"a": 9.915, "c": 4.996}, "sites": [["Na", "4e", 0, 0, 0], ["Pb", "2a", 0.25, 0.25, 0], ["P", "8l", 0.5394, 0.25, 0.5], ["O", "8m", 0.1415, 0.8585, 0.3665], ["O", "16n", 0.034, 0.1864, 0.2735]], "relaxed_in": "r²SCAN", "starting_structure": "a guess, made by putting other elements into another crystal's structure, and relaxing or resizing it with learned potentials"}, "ground_state": {"method": "r²SCAN", "program": "our DFT code", "energy_above_hull_meV_per_atom": 1, "magnetic_order": "none"}, "run_times": {"this_property": ["Our DFT code, r²SCAN single point with Bader charges (38 atoms, 80 k-points): 30 s on 16 vCPUs (Intel Xeon)."]}}